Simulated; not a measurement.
{"material": "R-3m BaNiF₆(11-20) on P-4m2 AlInP₂(100) [zincblende (110)]", "family": "junctions of semiconductors and insulators", "design": {"substrate": "AlInP2", "film": "BaNiF6", "fit": 1}, "method": "One abrupt interface between two stoichiometric slabs in vacuum, at 0 K, with the film strained to the substrate. Indices are on the axes of each space group's standard setting. Each crystal was relaxed beforehand in r²SCAN+rVV10 in VASP. The learned potential PET-MAD ranked its faces and endings, and with D3 chose the arrangement, and but for magnetic metals and some other magnets set the film's thinning and inner displacements and each slab's far face, which DFT holds as they are. r²SCAN+rVV10 in our DFT code (PAW, 480 eV, dipole correction) relaxed up to 6 Å on each side of the interface, and the same atoms of each slab alone, for up to three pairs of endings. The values are those of the pair with the highest work of separation less the cost of its two cuts, which is the potential's less what the bare slabs gain in DFT. Band edges are those of the unstrained bulk crystals in HSE06, plus any spin–orbit shift from r²SCAN in VASP, lined up by the atoms' potentials in each slab's middle, and followed to the interface along any field there.", "check_against_measurements": {"summary": "The valence offsets were compared with published measurements on 103 pairs, whatever face was measured, and the conduction offsets on 40, many of them derived from measured gaps. They were 0.91 and 0.93 eV off (root mean square). Half of the valence offsets were within 0.38 eV, but 19 missed by over 1 eV, and the worst by 3.9 eV. Sorted afterwards, those with a face that is said to be made neutral by a partly filled plane, or with a warning of a field, did no better than predicting no change, and those with a gap of over 6 eV were about 1.2 eV off. The work and the dipole are unchecked. About a fifth of the library was added after this comparison: most of its magnets, ordered alloys and semimetals, every crystal of over 24 atoms, and those with Pr, Nd or a noble gas.", "properties": {"valence offset": {"bar": "missed, with a mean error in a change of 0.92 eV, against a bar of 0.35 and 1.76 for predicting no change", "least_change_taken_as_resolved": "0.95 eV"}, "conduction offset": {"bar": "missed, with a mean error in a change of 0.70 eV, against a bar of 0.35 and 1.42 for predicting no change", "least_change_taken_as_resolved": "0.95 eV"}}}, "warnings": ["Under this face, AlInP₂'s ordered cell has planes with unlike shares of In and Al, where a random alloy's are alike. So its bare levels and the values belong to this ordering and ending, and needn't be the alloy's.", "AlInP₂ is a small ordered cell, which stands for a crystal whose mixed atoms are usually disordered. Its gap and band edges may differ from a random one's by a few tenths of an eV.", "Nothing tests how far the two crystals would react in time, or whether this interface could be grown. Other faces, endings or oxygen contents can give very different values."], "caution": "Some of these results are doubtful; see the notes after them.", "substrate": {"formula": "AlInP2", "space_group": "P-4m2", "lattice_lengths_A": [4.0, 4.0, 5.688], "face": "(100)", "cells_in_the_ending": 1, "outer_planes_before_relaxing": "InP, AlP at 2.0 Å", "on_the_relaxed_bare_face": "each element's outermost atom lies at a depth of 0.0 Å for P, 0.6 Å for In and 2.1 Å for Al", "hse06_gap_eV": 2.19, "r2scan_rvv10_gap_without_spin_orbit_coupling_eV": 1.84, "spin_orbit_coupling_included": true, "bare_ionisation_energy_eV": 5.78, "bare_electron_affinity_eV": 3.59}, "film": {"formula": "BaNiF6", "space_group": "R-3m", "lattice_lengths_A": [7.248, 7.248, 6.913], "face": "(11-20)", "cells_in_the_ending": 1, "outer_planes_before_relaxing": "F₂, BaNiF₂ at 1.2 Å, F₂ at 2.5 Å", "on_the_relaxed_bare_face": "each element's outermost atom lies at a depth of 0.0 Å for F, 1.3 Å for Ni and 1.4 Å for Ba", "note": "The lattice lengths are the unstrained crystal's, and the bare levels the strained film's.", "hse06_gap_eV": 3.98, "r2scan_rvv10_gap_without_spin_orbit_coupling_eV": 2.13, "spin_orbit_coupling_included": true, "bare_ionisation_energy_eV": 10.63, "bare_electron_affinity_eV": 6.65}, "fit": "4 cells of BaNiF₆(11-20) on 5 of AlInP₂(100), with [0001] along [011], in 113.7 Å² and 260 atoms; the film is strained by +0.6% and −2.3% in the plane and +1.0% along its normal", "values": {"valence_offset_eV": -3.28, "conduction_offset_eV": -1.49, "work_of_separation_J_per_m2": 1.0, "shortest_distance_across_A": 1.63, "interface_dipole_eV": 1.57, "alignment": "staggered (type II), with the lower conduction edge in BaNiF₆ and the higher valence edge in AlInP₂"}, "standard_errors": {}, "definitions": {"valence_offset_eV": "The film's valence edge less the substrate's.", "conduction_offset_eV": "The film's conduction edge less the substrate's.", "work_of_separation_J_per_m2": "The energy to part the interface into two relaxed slabs, with the film still strained.", "shortest_distance_across_A": "The shortest distance between an atom of the substrate and one of the film.", "interface_dipole_eV": "How far joining raises the film's levels against the substrate's, from where a common vacuum level puts them."}, "search": ["the learned potential PET-MAD, with D3's dispersion, relaxed 32 placings of 2 pairs of endings, and has a work of separation of 1.24 J/m² for this one", "AlInP₂ ends, before relaxing and in one cell of its face, in InP, AlP at 2.0 Å", "BaNiF₆ ends, before relaxing and in one cell of its face, in F₂, BaNiF₂ at 1.2 Å, F₂ at 2.5 Å", "AlInP₂'s indices are on its ordered cell's axes, and its (100) is the (110) face of its parent zincblende"], "other_endings": [], "bonding": "shortest distance across 1.63 Å (F–P, the film's atom first); contacts within 1.17 times their covalent radii and 0.7 Å of both atoms' shortest: F–P 1.8 per nm² at 1.63–1.64 Å, F–In 5.3 per nm² at 2.15–2.30 Å, Ba–P 0.9 per nm² at 3.47 Å", "structure": {"cell_A": [[4.0, 5.688, 0.0], [-11.999, 11.376, 0.0], [0.0, 0.0, 51.2]], "symbols": "Al P In P Al P In P Al P In P Al P In P Al P In P Al P In P Al P In P Al P In P Al P In P Al P In P Al P In P Al P In P Al P In P Al P In P Al P In P Al P In P Al P In P Al P In P Al P In P Al P In P Al P In P Al P In P Al P In P Al P In P Al P In P F F Ba Ni F F F F F F Ba Ni F F F F F F Ba Ni F F F F F F Ba Ni F F F F F F Ba Ni F F F F F F Ba Ni F F F F F F Ba Ni F F F F F F Ba Ni F F F F F F Ba Ni F F F F F F Ba Ni F F F F F F Ba Ni F F F F F F Ba Ni F F F F F F Ba Ni F F F F F F Ba Ni F F F F F F Ba Ni F F F F F F Ba Ni F F F F F F Ba Ni F F F F F F Ba Ni F F F F F F Ba Ni F F F F F F Ba Ni F F F F", "substrate_atoms": 100, "positions_from_the_learned_potential_A": [[-6.0, 13.85, 7.45], [-8.0, 12.82, 6.78], [-8.0, 11.4, 8.9], [-10.0, 9.85, 9.07], [-6.0, 14.2, 11.04], [-8.0, 12.9, 10.99], [-8.0, 11.38, 13.02], [-10.0, 9.83, 13.02], [-6.0, 14.22, 15.02], [-8.0, 12.93, 15.02], [-8.0, 11.38, 17.02], [-10.0, 9.83, 17.02], [-6.0, 14.22, 19.02], [-8.0, 12.93, 19.02], [-8.04, 11.38, 21.09], [-10.03, 9.79, 21.02], [-6.11, 14.18, 23.05], [-8.06, 12.8, 23.2], [-8.06, 10.82, 25.05], [-6.14, 15.15, 25.15], [-2.0, 8.16, 7.45], [-4.0, 7.14, 6.78], [-4.0, 5.71, 8.9], [-2.0, 9.85, 9.07], [-2.0, 8.52, 11.04], [-4.0, 7.21, 10.99], [-4.0, 5.69, 13.02], [-2.0, 9.83, 13.02], [-2.0, 8.53, 15.02], [-4.0, 7.24, 15.02], [-4.0, 5.69, 17.02], [-2.0, 9.83, 17.02], [-2.0, 8.53, 19.02], [-4.0, 7.24, 19.02], [-3.99, 5.67, 21.03], [-2.03, 9.85, 20.94], [-2.04, 8.42, 22.82], [-4.02, 7.13, 23.07], [-3.97, 5.46, 25.08], [-2.12, 9.79, 24.72], [-6.0, 8.16, 7.45], [-4.0, 12.82, 6.78], [-4.0, 11.4, 8.9], [-6.0, 9.85, 9.07], [-6.0, 8.52, 11.04], [-4.0, 12.9, 10.99], [-4.0, 11.38, 13.02], [-6.0, 9.83, 13.02], [-6.0, 8.53, 15.02], [-4.0, 12.93, 15.02], [-4.0, 11.38, 17.02], [-6.0, 9.83, 17.02], [-6.0, 8.53, 19.02], [-4.0, 12.93, 19.02], [-4.05, 11.38, 21.02], [-6.03, 9.81, 20.99], [-5.97, 8.53, 23.02], [-4.02, 12.98, 22.98], [-4.22, 11.24, 24.73], [-5.95, 9.57, 25.05], [-10.0, 13.85, 7.45], [-0.0, 1.45, 6.78], [0.0, 0.02, 8.9], [2.0, 4.16, 9.07], [-10.0, 14.2, 11.04], [0.0, 1.53, 10.99], [0.0, 0.0, 13.02], [2.0, 4.14, 13.02], [2.0, 2.84, 15.02], [-0.0, 1.55, 15.02], [0.0, 0.0, 17.02], [2.0, 4.14, 17.02], [2.0, 2.84, 19.02], [-0.0, 1.55, 19.02], [-11.95, 11.44, 21.07], [2.05, 4.19, 20.97], [-9.89, 14.31, 22.99], [0.06, 1.73, 23.03], [-11.53, 11.46, 24.86], [2.11, 4.59, 24.77], [-2.0, 2.47, 7.45], [-0.0, 7.14, 6.78], [0.0, 5.71, 8.9], [-2.0, 4.16, 9.07], [-2.0, 2.83, 11.04], [0.0, 7.21, 10.99], [-0.0, 5.69, 13.02], [-2.0, 4.14, 13.02], [-2.0, 2.84, 15.02], [-0.0, 7.24, 15.02], [-0.0, 5.69, 17.02], [-2.0, 4.14, 17.02], [-2.0, 2.84, 19.02], [-0.0, 7.24, 19.02], [0.02, 5.7, 21.05], [-1.97, 4.14, 20.99], [-2.01, 2.97, 23.08], [0.03, 7.29, 23.02], [-0.16, 5.77, 25.09], [-1.95, 4.04, 25.14], [2.02, 3.82, 44.42], [-10.14, 12.65, 44.39], [-6.08, 12.51, 43.04], [-10.08, 13.94, 43.19], [0.14, 2.54, 43.24], [-8.3, 13.95, 43.19], [-10.15, 12.68, 41.9], [1.96, 3.84, 41.93], [-1.03, 3.11, 40.68], [-7.11, 13.37, 40.67], [-9.08, 11.8, 39.46], [-7.08, 14.64, 39.43], [-8.85, 14.6, 39.45], [0.69, 1.89, 39.43], [-7.12, 13.37, 38.19], [-1.04, 3.12, 38.19], [1.96, 3.83, 37.02], [-10.13, 12.66, 37.02], [-6.09, 12.51, 35.77], [-10.08, 13.93, 35.77], [0.15, 2.5, 35.77], [-8.32, 13.99, 35.77], [-10.12, 12.66, 34.53], [1.96, 3.83, 34.53], [-1.04, 3.12, 33.36], [-7.13, 13.37, 33.36], [-9.05, 11.81, 32.18], [-7.06, 14.65, 32.12], [-8.84, 14.65, 32.0], [0.71, 1.85, 32.12], [-7.1, 13.42, 30.82], [-0.93, 3.11, 30.85], [1.69, 3.68, 29.1], [-10.24, 12.42, 29.42], [-8.16, 16.53, 28.75], [-10.26, 13.65, 27.99], [-0.05, 2.21, 27.92], [-8.47, 13.84, 27.91], [-10.44, 12.36, 26.55], [2.11, 3.63, 26.1], [0.02, 8.08, 44.42], [-0.14, 5.54, 44.39], [-8.08, 16.78, 43.04], [-0.08, 6.83, 43.19], [-1.86, 6.81, 43.24], [1.7, 6.84, 43.19], [-0.15, 5.57, 41.9], [-0.04, 8.11, 41.93], [-3.03, 7.38, 40.68], [2.88, 6.26, 40.67], [0.92, 4.69, 39.46], [-1.08, 1.85, 39.43], [1.15, 7.49, 39.45], [-1.31, 6.15, 39.43], [2.88, 6.26, 38.19], [-3.04, 7.38, 38.19], [-0.04, 8.09, 37.02], [-0.13, 5.55, 37.02], [-8.09, 16.78, 35.77], [-0.09, 6.82, 35.77], [-1.85, 6.76, 35.77], [1.68, 6.88, 35.77], [-0.12, 5.55, 34.53], [-0.04, 8.09, 34.53], [-3.04, 7.38, 33.36], [2.87, 6.26, 33.36], [0.92, 4.68, 32.25], [-1.06, 1.84, 32.12], [1.16, 7.54, 32.0], [-1.29, 6.12, 32.16], [2.86, 6.24, 30.86], [-2.9, 7.39, 30.86], [-0.42, 8.14, 29.08], [-0.31, 5.63, 29.71], [-2.09, 3.75, 28.68], [-0.2, 6.6, 28.2], [-1.99, 6.42, 27.93], [1.58, 6.75, 28.33], [0.02, 5.06, 27.24], [-0.05, 7.4, 26.47], [-5.98, 6.66, 44.42], [-2.14, 9.8, 44.39], [-2.08, 3.98, 43.04], [-2.08, 11.09, 43.19], [-3.86, 11.07, 43.24], [-4.3, 5.42, 43.19], [-2.15, 9.84, 41.9], [-6.04, 6.69, 41.93], [-5.03, 11.64, 40.68], [-3.11, 4.84, 40.67], [-1.08, 8.95, 39.46], [-3.08, 6.11, 39.43], [-4.85, 6.07, 39.45], [-3.31, 10.42, 39.43], [-3.12, 4.84, 38.19], [-5.04, 11.65, 38.19], [-6.04, 6.67, 37.02], [-2.13, 9.82, 37.02], [-2.09, 3.98, 35.77], [-2.09, 11.09, 35.77], [-3.85, 11.03, 35.77], [-4.32, 5.46, 35.77], [-2.12, 9.82, 34.53], [-6.04, 6.67, 34.53], [-5.04, 11.65, 33.36], [-3.13, 4.84, 33.36], [-1.07, 8.94, 32.29], [-3.06, 6.11, 32.11], [-4.84, 6.12, 31.99], [-3.28, 10.38, 32.07], [-3.14, 4.84, 30.81], [-4.96, 11.64, 30.84], [-6.26, 6.51, 28.97], [-2.74, 9.79, 28.05], [-4.27, 7.94, 28.76], [-2.08, 11.19, 27.24], [-3.81, 11.73, 26.76], [-4.35, 4.94, 27.39], [-2.38, 8.55, 25.74], [-5.29, 6.83, 26.24], [-7.98, 10.93, 44.42], [-8.14, 8.38, 44.39], [-4.08, 8.25, 43.04], [-8.08, 9.67, 43.19], [-9.86, 9.65, 43.24], [-6.3, 9.69, 43.19], [-8.15, 8.42, 41.9], [-8.04, 10.95, 41.93], [-7.03, 15.91, 40.68], [-5.11, 9.11, 40.67], [-7.08, 7.53, 39.46], [-5.08, 10.38, 39.43], [-6.85, 10.34, 39.45], [-9.31, 9.0, 39.43], [-5.12, 9.1, 38.19], [-7.04, 15.91, 38.19], [-8.04, 10.94, 37.02], [-8.13, 8.4, 37.02], [-4.09, 8.24, 35.77], [-8.08, 9.67, 35.77], [-9.85, 9.61, 35.77], [-6.32, 9.72, 35.77], [-8.12, 8.39, 34.53], [-8.04, 10.94, 34.53], [-7.04, 15.92, 33.36], [-5.13, 9.11, 33.36], [-7.09, 7.54, 32.24], [-5.06, 10.37, 32.12], [-6.83, 10.35, 32.09], [-9.29, 8.97, 32.13], [-5.12, 9.07, 30.89], [-6.94, 15.94, 30.89], [-7.85, 11.16, 29.64], [-7.88, 8.59, 29.7], [-5.83, 12.72, 28.66], [-7.88, 9.89, 28.42], [-9.7, 9.79, 28.38], [-6.07, 9.96, 28.34], [-7.92, 8.64, 27.17], [-7.83, 11.3, 27.1]], "relaxed_positions_A": [[-6.0, 13.85, 7.45], [-8.0, 12.82, 6.78], [-8.0, 11.4, 8.9], [-10.0, 9.85, 9.07], [-6.0, 14.2, 11.04], [-8.0, 12.9, 10.99], [-8.0, 11.38, 13.02], [-10.0, 9.83, 13.02], [-6.0, 14.22, 15.02], [-8.0, 12.93, 15.02], [-8.0, 11.38, 17.02], [-10.0, 9.83, 17.02], [-6.0, 14.22, 19.02], [-8.0, 12.93, 19.02], [-8.03, 11.39, 21.08], [-10.02, 9.8, 21.03], [-6.09, 14.2, 23.06], [-8.05, 12.82, 23.21], [-8.07, 10.89, 25.02], [-6.11, 15.16, 25.18], [-2.0, 8.16, 7.45], [-4.0, 7.14, 6.78], [-4.0, 5.71, 8.9], [-2.0, 9.85, 9.07], [-2.0, 8.52, 11.04], [-4.0, 7.21, 10.99], [-4.0, 5.69, 13.02], [-2.0, 9.83, 13.02], [-2.0, 8.53, 15.02], [-4.0, 7.24, 15.02], [-4.0, 5.69, 17.02], [-2.0, 9.83, 17.02], [-2.0, 8.53, 19.02], [-4.0, 7.24, 19.02], [-3.99, 5.68, 21.02], [-2.03, 9.86, 20.96], [-2.03, 8.44, 22.82], [-4.02, 7.14, 23.09], [-3.94, 5.46, 25.09], [-2.11, 9.78, 24.8], [-6.0, 8.16, 7.45], [-4.0, 12.82, 6.78], [-4.0, 11.4, 8.9], [-6.0, 9.85, 9.07], [-6.0, 8.52, 11.04], [-4.0, 12.9, 10.99], [-4.0, 11.38, 13.02], [-6.0, 9.83, 13.02], [-6.0, 8.53, 15.02], [-4.0, 12.93, 15.02], [-4.0, 11.38, 17.02], [-6.0, 9.83, 17.02], [-6.0, 8.53, 19.02], [-4.0, 12.93, 19.02], [-4.05, 11.39, 21.01], [-6.03, 9.82, 21.01], [-5.97, 8.54, 23.03], [-4.02, 12.98, 23.0], [-4.23, 11.2, 24.72], [-5.98, 9.56, 25.1], [-10.0, 13.85, 7.45], [-0.0, 1.45, 6.78], [0.0, 0.02, 8.9], [2.0, 4.16, 9.07], [-10.0, 14.2, 11.04], [0.0, 1.53, 10.99], [0.0, 0.0, 13.02], [2.0, 4.14, 13.02], [2.0, 2.84, 15.02], [0.0, 1.55, 15.02], [0.0, 0.0, 17.02], [2.0, 4.14, 17.02], [2.0, 2.84, 19.02], [0.0, 1.55, 19.02], [-11.94, 11.44, 21.06], [2.05, 4.2, 20.99], [-9.9, 14.31, 22.98], [0.06, 1.72, 23.04], [-11.54, 11.43, 24.84], [2.12, 4.57, 24.81], [-2.0, 2.47, 7.45], [-0.0, 7.14, 6.78], [0.0, 5.71, 8.9], [-2.0, 4.16, 9.07], [-2.0, 2.83, 11.04], [0.0, 7.21, 10.99], [0.0, 5.69, 13.02], [-2.0, 4.14, 13.02], [-2.0, 2.84, 15.02], [0.0, 7.24, 15.02], [0.0, 5.69, 17.02], [-2.0, 4.14, 17.02], [-2.0, 2.84, 19.02], [0.0, 7.24, 19.02], [0.02, 5.71, 21.04], [-1.98, 4.15, 21.01], [-2.01, 2.97, 23.08], [0.02, 7.29, 23.04], [-0.14, 5.77, 25.08], [-1.93, 4.02, 25.16], [2.0, 3.79, 44.39], [-10.16, 12.62, 44.35], [-6.1, 12.49, 43.0], [-10.09, 13.91, 43.16], [0.12, 2.52, 43.2], [-8.31, 13.93, 43.15], [-10.16, 12.66, 41.87], [1.95, 3.82, 41.89], [-1.05, 3.09, 40.64], [-7.13, 13.35, 40.63], [-9.1, 11.77, 39.43], [-7.1, 14.62, 39.39], [-8.87, 14.58, 39.41], [0.67, 1.86, 39.39], [-7.14, 13.35, 38.15], [-1.06, 3.09, 38.15], [1.94, 3.8, 36.98], [-10.15, 12.64, 36.98], [-6.11, 12.48, 35.73], [-10.1, 13.91, 35.74], [0.13, 2.47, 35.73], [-8.34, 13.97, 35.74], [-10.14, 12.64, 34.49], [1.94, 3.8, 34.49], [-1.06, 3.09, 33.32], [-7.15, 13.35, 33.32], [-9.07, 11.8, 32.03], [-7.07, 14.64, 32.09], [-8.86, 14.62, 31.98], [0.7, 1.85, 32.11], [-7.09, 13.41, 30.8], [-0.97, 3.08, 30.83], [1.73, 3.69, 29.16], [-10.26, 12.4, 29.5], [-8.14, 16.55, 28.67], [-10.24, 13.65, 28.04], [-0.04, 2.22, 27.99], [-8.44, 13.84, 27.98], [-10.43, 12.35, 26.63], [2.19, 3.6, 26.14], [0.01, 8.06, 44.39], [-0.16, 5.51, 44.35], [-8.1, 16.75, 43.0], [-0.1, 6.8, 43.16], [-1.88, 6.78, 43.2], [1.69, 6.82, 43.15], [-0.16, 5.55, 41.87], [-0.05, 8.08, 41.89], [-3.05, 7.35, 40.64], [2.87, 6.24, 40.63], [0.9, 4.66, 39.43], [-1.1, 1.82, 39.39], [1.13, 7.47, 39.41], [-1.33, 6.13, 39.39], [2.86, 6.24, 38.15], [-3.06, 7.36, 38.15], [-0.06, 8.07, 36.98], [-0.15, 5.53, 36.98], [-8.1, 16.75, 35.73], [-0.1, 6.8, 35.74], [-1.87, 6.74, 35.73], [1.66, 6.86, 35.74], [-0.14, 5.53, 34.49], [-0.06, 8.07, 34.49], [-3.06, 7.36, 33.32], [2.85, 6.24, 33.32], [0.9, 4.66, 32.09], [-1.08, 1.81, 32.08], [1.13, 7.49, 31.99], [-1.31, 6.11, 32.15], [2.86, 6.2, 30.84], [-2.93, 7.37, 30.81], [-0.39, 8.14, 29.12], [-0.34, 5.58, 29.73], [-2.08, 3.77, 28.62], [-0.19, 6.61, 28.21], [-1.98, 6.46, 27.94], [1.6, 6.75, 28.37], [0.04, 5.08, 27.27], [-0.01, 7.42, 26.46], [-5.99, 6.64, 44.39], [-2.16, 9.78, 44.35], [-2.1, 3.96, 43.0], [-2.09, 11.07, 43.16], [-3.88, 11.05, 43.2], [-4.31, 5.4, 43.15], [-2.16, 9.82, 41.87], [-6.05, 6.66, 41.89], [-5.05, 11.62, 40.64], [-3.13, 4.82, 40.63], [-1.1, 8.93, 39.43], [-3.1, 6.09, 39.39], [-4.87, 6.05, 39.41], [-3.33, 10.39, 39.39], [-3.14, 4.81, 38.15], [-5.06, 11.62, 38.15], [-6.06, 6.65, 36.98], [-2.15, 9.79, 36.98], [-2.11, 3.95, 35.73], [-2.1, 11.06, 35.74], [-3.87, 11.0, 35.73], [-4.34, 5.43, 35.74], [-2.14, 9.79, 34.49], [-6.06, 6.65, 34.49], [-5.06, 11.62, 33.32], [-3.15, 4.82, 33.32], [-1.08, 8.92, 32.18], [-3.08, 6.09, 32.07], [-4.86, 6.08, 31.96], [-3.29, 10.37, 32.05], [-3.16, 4.8, 30.79], [-4.97, 11.63, 30.81], [-6.22, 6.53, 28.98], [-2.72, 9.83, 28.11], [-4.25, 7.96, 28.65], [-2.1, 11.22, 27.26], [-3.84, 11.72, 26.79], [-4.34, 5.0, 27.42], [-2.39, 8.53, 25.81], [-5.32, 6.87, 26.26], [-7.99, 10.9, 44.39], [-8.16, 8.36, 44.35], [-4.1, 8.22, 43.0], [-8.09, 9.65, 43.16], [-9.88, 9.63, 43.2], [-6.31, 9.66, 43.15], [-8.16, 8.39, 41.87], [-8.05, 10.93, 41.89], [-7.05, 15.88, 40.64], [-5.13, 9.08, 40.63], [-7.1, 7.51, 39.43], [-5.1, 10.35, 39.39], [-6.87, 10.31, 39.41], [-9.33, 8.97, 39.39], [-5.14, 9.08, 38.15], [-7.06, 15.89, 38.15], [-8.06, 10.91, 36.98], [-8.15, 8.37, 36.98], [-4.11, 8.22, 35.73], [-8.1, 9.64, 35.74], [-9.87, 9.58, 35.73], [-6.34, 9.7, 35.74], [-8.14, 8.37, 34.49], [-8.06, 10.91, 34.49], [-7.06, 15.89, 33.32], [-5.15, 9.08, 33.32], [-7.09, 7.52, 32.13], [-5.07, 10.35, 32.08], [-6.84, 10.33, 32.06], [-9.3, 8.98, 32.12], [-5.12, 9.05, 30.85], [-6.97, 15.93, 30.86], [-7.84, 11.17, 29.65], [-7.92, 8.58, 29.73], [-5.84, 12.72, 28.58], [-7.88, 9.88, 28.44], [-9.7, 9.79, 28.41], [-6.06, 9.95, 28.37], [-7.91, 8.6, 27.22], [-7.81, 11.3, 27.12]], "largest_force_eV_per_A": 0.035}, "notes_on_the_results": {"warnings": ["The slab of BaNiF₆ carries a field, by which its levels are put 0.13 eV lower at the interface than in its middle. The values are less sure for that.", "The joined cell has next to no gap in r²SCAN, so the offsets depend on how the states there are filled.", "The joined cell has rearranged, moving an atom of F in BaNiF₆ by 1.9 Å, and another search could end elsewhere.", "The crystals have begun to react or mix, and the values include that. These atoms have lost at least half of their shortest bonds to their own crystal, and are bonded to the other: 2 F of BaNiF₆ (from Ni to P)."]}, "run_times": ["structure search with the learned potential PET-MAD and D3 (260 atoms): 963 s on 16 vCPUs (AMD EPYC).", "r²SCAN+rVV10 potentials and edges of a bulk crystal in our DFT code, 2 runs (4 to 8 atoms): 5 to 6 s each on 16 vCPUs (AMD EPYC).", "HSE06 band edges of a bulk crystal in our DFT code, 2 runs (4 to 8 atoms): 7 to 9 s each on 16 vCPUs (AMD EPYC).", "r²SCAN+rVV10 relaxation of a slab in our DFT code, 3 runs (100 to 260 atoms): 109 to 563 s each on 16 vCPUs (AMD EPYC, Intel Xeon).", "r²SCAN+rVV10 single point of a slab in our DFT code (260 atoms): 302 s on 60 vCPUs (Intel Xeon).", "r²SCAN+rVV10 single point of a slab in our DFT code, 2 runs (100 to 160 atoms): 63 to 181 s each on 16 vCPUs (AMD EPYC, Intel Xeon)."]}